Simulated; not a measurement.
{"property": "segregation of a dopant, solute or vacancy to a planar fault", "host": "Si", "host_structure": "diamond-cubic", "fault": "extrinsic stacking fault on (1 1 1)", "guest": "Ga on a site of Si, at a charge of −1", "series": ["Guests on sites of Si at the extrinsic stacking fault on (1 1 1) in diamond-cubic Si"], "definition": "A segregation energy is that of the cell with the guest at a site, less that with it at the reference, 14.5 Å from the fault's middle. A negative one means that the fault binds the guest. The cell has a uniform background of opposite charge, and no free carriers. The record is for this charge alone, which needn't be the stable one.", "method": "r²SCAN in VASP 6.6.1, with plane waves and PAW, in a fixed periodic cell of 240 sites, in which the faults lie 31 Å apart and the guest 13.3 Å from its images. The learned potential PET-MAD, which knows no charge, relaxed 24 starts, with the guest or its neighbours pushed off each site. r²SCAN relaxed every atom, from each ideal site, shaken and without symmetry. It took the PAW files Si and Ga_d, and our own optimiser moved the atoms. Any Bader charges are critic2's, on VASP's grid, and any moments are within the PAW spheres. The plane waves had a cutoff of 350 eV, with Gaussian smearing of 0.01 eV, and energies are taken to zero width. The k-mesh was 2×2×1, shifted off Γ. Each final structure was run with and without spin, unless it had closed shells and a gap of over 0.4 eV, and the lower state kept. HSE06 and PBEsol repeated the main sites as single points on r²SCAN's structures, at 350 and 350 eV. The structures were scaled by 0.999 for PBEsol, which brings the pure host to that functional's own volume. HSE06 began from r²SCAN's spin, at the one k-point (¼, ¼, ¼) and with a coarser grid for the orbitals, and its energies add r²SCAN's change from those to its own mesh and grid. There is no spin–orbit coupling, and no vibration or temperature. Neighbours are listed out to 2.87 Å, or to 1.22 times the nearest one's distance if that is more. The clean fault's and the perfect crystal's values are from smaller cells, with their own meshes and cutoffs. VASP's warning BRMIX is harmless where it comes from starting a charged cell with neutral atoms' densities.", "known_errors": "No segregation energy has been checked against a measurement. Wider or longer cells moved ten guests' energies by 0.003 eV (3%) on average, and at most by 0.019. A search with about three times the starts, and harder shakes, changed one of 32 cases drawn at random by over 0.01 eV: an interstitial H, by 0.08. None of those guests had a lone pair. Any checks and tests that are quoted were made in another program, our DFT code, on like cells. On 33 cases in semiconductors, the two programs' segregation energies differed on average by 0.005 eV (2%) in r²SCAN and 0.004 (2%) in HSE06, and at most by 0.04 of 1.5 eV.", "segregation_energy_on_the_site_nearest_the_fault's_middle_eV": {"r2SCAN": -0.009, "HSE06": -0.009, "PBEsol": -0.008}, "agreement": "Every method is within 0.01 of zero.", "lowest_site_near_the_fault": {"height_ang": -4.34, "segregation_energy_eV": {"r2SCAN": -0.028, "HSE06": -0.03, "PBEsol": -0.025}}, "sites": [{"height_ang": -1.18, "segregation_energy_eV": {"r2SCAN": -0.009, "HSE06": -0.009, "PBEsol": -0.008}, "r2SCAN": {"without_the_guest": {"stacking": "cubic", "neighbours_ang": "4 Si at 2.355"}, "neighbours_ang": "1 Si at 2.374, 3 Si at 2.379", "move_off_the_site_ang": 0.0, "bader_charge_e": 0.1, "gap_on_a_mesh_that_misses_the_band_edges_eV": 0.73}}, {"height_ang": -1.96, "segregation_energy_eV": {"r2SCAN": -0.026, "HSE06": -0.028, "PBEsol": -0.024}, "r2SCAN": {"without_the_guest": {"stacking": "hexagonal", "neighbours_ang": "3 Si at 2.356, 1 Si at 2.374"}, "neighbours_ang": "3 Si at 2.378, 1 Si at 2.396", "move_off_the_site_ang": 0.0, "bader_charge_e": 0.1, "gap_on_a_mesh_that_misses_the_band_edges_eV": 0.73}}, {"height_ang": -4.34, "segregation_energy_eV": {"r2SCAN": -0.028, "HSE06": -0.03, "PBEsol": -0.025}, "r2SCAN": {"without_the_guest": {"stacking": "hexagonal", "neighbours_ang": "3 Si at 2.357, 1 Si at 2.374"}, "neighbours_ang": "3 Si at 2.378, 1 Si at 2.397", "move_off_the_site_ang": 0.0, "bader_charge_e": 0.1, "gap_on_a_mesh_that_misses_the_band_edges_eV": 0.75}}, {"height_ang": -5.13, "segregation_energy_eV": {"r2SCAN": -0.005}, "r2SCAN": {"without_the_guest": {"stacking": "cubic", "neighbours_ang": "4 Si at 2.356"}, "neighbours_ang": "4 Si at 2.378", "move_off_the_site_ang": 0.0, "bader_charge_e": 0.1, "gap_on_a_mesh_that_misses_the_band_edges_eV": 0.75}}, {"height_ang": -13.76, "segregation_energy_eV": {"r2SCAN": 0.0}, "r2SCAN": {"without_the_guest": {"stacking": "cubic", "neighbours_ang": "4 Si at 2.355"}, "neighbours_ang": "4 Si at 2.376", "move_off_the_site_ang": 0.0, "bader_charge_e": 0.1, "gap_on_a_mesh_that_misses_the_band_edges_eV": 0.85}}, {"height_ang": 14.54, "role": "the reference", "stands_at_eV": 0.0, "r2SCAN": {"without_the_guest": {"stacking": "cubic", "neighbours_ang": "4 Si at 2.355"}, "neighbours_ang": "4 Si at 2.376", "move_off_the_site_ang": 0.0, "bader_charge_e": 0.1, "gap_on_a_mesh_that_misses_the_band_edges_eV": 0.85}}], "clean_fault_r2SCAN": {"energy_mJ_per_m2": 42.3, "expansion_along_the_normal_ang": 0.036, "volume_for_each_site_ang3": 20.15}, "perfect_crystal_r2SCAN": {"space_group": "Fd-3m (227)", "unstrained_cell_to_which_the_indices_refer": {"a_ang": 5.44, "b_ang": 5.44, "c_ang": 5.44, "alpha": 90.0, "beta": 90.0, "gamma": 90.0}, "bulk_modulus_at_fixed_shape_and_sites_GPa": 98, "unstrained_gap_on_its_own_denser_mesh_eV": 0.78}, "structures_r2SCAN": {"about": "The atoms are those nearest the guest, in Å from it, with z along the fault's normal.", "cell_ang": [[11.54, -6.663, 0.0], [0.0, 13.325, 0.0], [0.0, 0.0, 31.444]], "at_a_height_of_-1.18_ang": ["Ga 0.000 0.000 0.000", "Si 0.000 -0.001 2.374", "Si -1.943 -1.122 -0.791", "Si 1.943 -1.122 -0.791", "Si 0.000 2.244 -0.791", "Si 1.915 1.105 3.154", "Si 0.000 -2.211 3.154", "Si -1.915 1.105 3.154", "Si 1.913 3.344 -0.009", "Si 3.853 -0.016 -0.009", "Si 1.939 -3.329 -0.009", "Si -3.853 -0.016 -0.009", "Si -1.913 3.344 -0.009", "Si -1.941 -3.330 -0.009", "Si 0.000 2.232 -3.154", "Si -1.934 -1.117 -3.153", "Si 1.934 -1.118 -3.153", "Si 0.000 -0.001 -3.926"], "at_the_reference": ["Ga 0.000 0.000 0.000", "Si 1.940 1.119 -0.789", "Si 0.000 -2.240 -0.789", "Si -1.941 1.119 -0.790", "Si -0.001 -0.001 2.378", "Si 1.939 1.119 -3.133", "Si 1.914 -1.106 3.153", "Si -0.001 -2.239 -3.133", "Si -0.001 2.210 3.154", "Si 1.939 3.328 -0.011", "Si 3.852 0.015 -0.012", "Si -1.915 -1.106 3.154", "Si 1.912 -3.344 -0.012", "Si -1.940 1.119 -3.133", "Si -1.913 -3.345 -0.011", "Si -3.853 0.015 -0.012", "Si -1.940 3.328 -0.012"]}, "run_times": ["r²SCAN relaxation of the perfect crystal, in VASP (2 atoms): 40 s on 16 vCPUs (AMD EPYC).", "r²SCAN relaxation of a fault, with single points of it and of the perfect crystal, in VASP (20 atoms): 206 s on 32 vCPUs (AMD EPYC).", "a search of a guest's sites and forms on the learned potential PET-MAD (240 atoms): 115 s on 16 vCPUs (AMD EPYC).", "r²SCAN runs of the wide cell without a guest, in VASP, 2 runs (240 atoms): 734 to 2,368 s each on 32 vCPUs (AMD EPYC).", "r²SCAN relaxation and single point of a guest at one site, in VASP, 6 runs (240 atoms): 3,024 to 5,097 s each on 32 vCPUs (AMD EPYC).", "HSE06 single points on r²SCAN's structures, in VASP, 4 runs (240 atoms): 1,463 to 2,338 s each on 32 vCPUs (AMD EPYC, Intel Xeon).", "PBEsol search for the perfect crystal's volume, in VASP (2 atoms): 10 s on 16 vCPUs (Intel Xeon).", "PBEsol single points on r²SCAN's structures, in VASP, 4 runs (240 atoms): 302 to 486 s each on 32 vCPUs (AMD EPYC, Intel Xeon)."]}